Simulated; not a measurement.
{"title": "Diffusion of He through NiSi₂, as an interstitial", "series": ["He in silicides, between the sites", "Light impurities in NiSi₂, between the sites"], "method": "Plane-wave PAW DFT in VASP 6.6.1, in a neutral periodic cell of the ideal crystal, of fixed size, with no spin–orbit coupling. The supercells have no spin, though PBEsol tested the guest's main structures for a moment. The learned potentials PET-MAD-S 1.6 and PET-OMAD-S 1.0 proposed structures and shaped the optimiser's steps, and give none of the values. r²SCAN relaxed them with quicker settings: a coarse 2×2×2 k-mesh, a smearing of 0.2 eV, a cutoff of 400 eV, and softer PAW datasets, some with fewer semicore shells. Those also gave the guest's force constants, by central differences with the host held still. Its final energies are single points at 500 eV, with the recommended or harder datasets, on a 4×4×4 mesh in the coarse mesh's density (Harris's energy), extrapolated from a smearing of 0.1 eV to none. For those each structure was given any symmetry that it had within 0.1 Å, and stretched to those datasets' lattice, which was relaxed at 800 eV. r²SCAN+rVV10, PBEsol and RPBE gave single points at those structures on the coarse mesh, stretched to each one's own lattice (for r²SCAN+rVV10 only to first order, by the pressure), and take r²SCAN's correction for the mesh and its force constants. Each relaxed its own gases and elements.", "search": "Between them the potentials found 16 forms and tried 95 paths. r²SCAN's runs on those that could matter numbered 19 for single points, 1 for relaxations and 1 for searches for saddles. Each new saddle that converged was followed down to its ends. Twenty random cases were searched again, harder and from another seed but with the same potentials. They gave no path that was over 0.02 eV (1%) lower. The guest may push out a host atom that stays near, but the crystal has no other defect. In a real film, grain boundaries are often much faster than the lattice.", "definitions": "A migration barrier is the highest saddle of the lowest path found on which the guest can travel without end in those directions, over its lowest form. Directions are on the conventional cell's three axes. The diffusivity is a lone interstitial's, from harmonic transition-state theory for each hop found, summed over the crystal's network of them. It counts only the guest's own vibrations, and leaves out the host's, tunnelling, recrossing, expansion, melting and changes of phase. The theory fails where a barrier is under a few kT, and an error of 0.1 eV is 0.75 decades at 400 °C. The activation energy and D₀ are those of the tangent to ln D against 1/kT. The permeability is the interstitials' steady flux times a film's thickness, with 1 bar of each named gas on one side and no guest on the other. It assumes a dilute solution, surfaces in equilibrium with the gases, and that no compound of the guest forms, so under a reactive gas it's only a coefficient, to be scaled down to the guest's real activity. A relaxation volume is the defect's swelling of the crystal at a fixed shape: the rise in the cell's pressure times its volume, over the bulk modulus for an even scaling of the perfect crystal. A free crystal's can differ much where the crystal is anisotropic or its atoms shift under pressure, and a small one even in sign. The strain energy is roughly what the even swelling would release, and hasn't been taken off.", "known_errors": "We found no sound measurement for this sort of guest and host, so these values are unchecked. In tests, a still finer mesh moved barriers by up to 0.04 eV (3%) in eight cases, harder datasets at 600 eV by up to 0.01 eV (1%) in six, and a self-consistent density by as much in five. The fine mesh's own correction can be 0.2 eV (about 10%), so the path that the coarse one chose may not be quite the lowest. The cell's size wasn't tested. Relaxation volumes come from the coarse mesh, and were up to 12% off for five interstitials, and probably about 20% for copper's vacancy, though one doubtful test gave 50%. A hop that seemed to lie well under the highest had only one single point, which can miss its top.", "doubts": ["Some of these results are doubtful; see the notes after them."], "host": {"name": "NiSi₂", "structure": "fluorite", "space_group": "Fm-3m (225)", "r²SCAN lattice constants, Å": [5.385, 5.385, 5.385], "r²SCAN bulk modulus, under a uniform stretch with no relaxation, GPa": 159, "supercell": "192 sites, about 15 Å or more from their images", "formation energy, eV per atom": {"r²SCAN": -0.35, "r²SCAN+rVV10": -0.36, "PBEsol": -0.45, "RPBE": -0.31}, "r²SCAN mean Bader charges, e": {"Ni": -1.01, "Si": 0.51}}, "values": {"migration barrier in all three dimensions, eV": {"static": {"r²SCAN": 3.4, "r²SCAN+rVV10": 3.45, "PBEsol": 3.23, "RPBE": 2.94}, "with zero-point energies": {"r²SCAN": 3.36, "r²SCAN+rVV10": 3.41, "PBEsol": 3.19, "RPBE": 2.9}}, "agreement": "r²SCAN, r²SCAN+rVV10, PBEsol and RPBE put the lowest static barrier from 2.94 to 3.45 eV, a spread of 15% of r²SCAN's value.", "diffusivity": {"log₁₀ D, with D in m²/s": {"100 °C": {"r²SCAN": -51.0, "r²SCAN+rVV10": -51.7, "PBEsol": -48.6, "RPBE": -44.7}, "400 °C": {"r²SCAN": -30.6, "r²SCAN+rVV10": -31.0, "PBEsol": -29.3, "RPBE": -27.1}, "800 °C": {"r²SCAN": -21.1, "r²SCAN+rVV10": -21.3, "PBEsol": -20.3, "RPBE": -18.9}}, "activation energy at 400 °C, eV": {"r²SCAN": 3.39, "r²SCAN+rVV10": 3.44, "PBEsol": 3.22, "RPBE": 2.93}, "log₁₀ D₀ at 400 °C, with D₀ in m²/s": {"r²SCAN": -5.2, "r²SCAN+rVV10": -5.2, "PBEsol": -5.2, "RPBE": -5.2}}, "log₁₀ of the permeability, in atoms m⁻¹ s⁻¹": {"under He": {"100 °C": {"r²SCAN": -53.6, "r²SCAN+rVV10": -53.8, "PBEsol": -47.9, "RPBE": -47.7}, "400 °C": {"r²SCAN": -22.3, "r²SCAN+rVV10": -22.4, "PBEsol": -19.1, "RPBE": -19.0}, "800 °C": {"r²SCAN": -7.7, "r²SCAN+rVV10": -7.8, "PBEsol": -5.7, "RPBE": -5.7}}}}, "the lowest form, in r²SCAN": {"form": "The guest lies 2.33 Å from the nearest site, which is one of Si.", "guest's nearest atoms' distances, Å": {"Si": [2.37, 2.37, 2.37, 2.37, 2.37, 2.37, 2.37, 2.37], "Ni": [2.71, 2.71, 2.71, 2.71, 2.71, 2.71]}, "guest's Bader charge, e": -0.11, "guest's Bader volume, Å³": 4.2, "quanta of the guest's vibrations, meV": [83, 83, 83], "relaxation volume, Å³": 4.3, "strain energy of the fixed cell, eV": 0.0, "atoms around the guest (x y z from it, Å)": "Si -1.37 -1.37 -1.37; Si -1.37 1.37 1.37; Si 1.37 -1.37 1.37; Si 1.37 1.37 1.37; Si 1.37 -1.37 -1.37; Si -1.37 1.37 -1.37; Si 1.37 1.37 -1.37; Si -1.37 -1.37 1.37; Ni -2.71 0.00 0.00; Ni 0.00 -2.71 0.00; Ni 0.00 0.00 2.71; Ni 0.00 0.00 -2.71; Ni 0.00 2.71 0.00; Ni 2.71 0.00 0.00"}, "the highest saddle for travel in all three dimensions, in r²SCAN": {"on a hop in which": "the guest moves 2.24 Å and an atom of Si moves 1.8 Å", "form": "The guest lies 0.97 Å from the nearest site, which is one of Si. Site with no atom of its own within 0.7 Å: Si (1.0 Å from the guest). An atom of Si (2.2 Å from the guest) lies off the sites, or shares one.", "guest's nearest atoms' distances, Å": {"Si": [2.22, 2.28, 2.28, 2.51], "Ni": [2.24, 2.41, 2.41]}, "guest's Bader charge, e": -0.11, "guest's Bader volume, Å³": 4.9, "quanta of the guest's vibrations across the path, meV": [82, 90], "relaxation volume, Å³": 10.6, "strain energy of the fixed cell, eV": 0.02, "atoms around the guest (x y z from it, Å)": "Si -1.53 1.53 0.46; Ni 0.83 -0.83 -1.91; Si -0.66 -2.12 -0.50; Si 2.12 0.66 -0.50; Ni -2.07 -0.78 0.95; Ni 0.78 2.07 0.95; Si -0.57 0.57 2.37; Si 2.08 -2.08 -0.46; Si 2.08 0.62 2.22; Si -0.62 -2.08 2.22; Si -0.59 0.59 -3.05; Ni -1.98 1.98 -1.79; Si -3.41 0.52 -0.52; Si -0.52 3.41 -0.52"}, "path": {"about": "These hops can be repeated without end, with any steps between forms that differ by under 0.35 Å, which are taken to have no barrier and aren't listed. Energies here are r²SCAN's with the quicker settings, which can be 0.1 eV or more off, over form A, which is the lowest. A form with no energy wasn't fully relaxed in DFT, and its shape may be a learned potential's.", "forms": {"A": {"energy, eV": 0.0, "form": "The guest lies 2.33 Å from the nearest site, which is one of Si.", "guest's nearest atoms' distances, Å": {"Si": [2.37, 2.37, 2.37, 2.37, 2.37, 2.37, 2.37, 2.37], "Ni": [2.71, 2.71, 2.71, 2.71, 2.71, 2.71]}}, "B": {"energy, eV": null, "form": "The guest is on a site of Si, 0.26 Å from its centre. An atom of Si (2.1 Å from the guest) lies off the sites, or shares one.", "guest's nearest atoms' distances, Å": {"Si": [2.07, 2.49, 2.5, 2.53], "Ni": [2.22, 2.52, 2.54, 2.55]}}}, "hops": [{"from": "A", "to": "B", "in which": "the guest moves 2.24 Å and an atom of Si moves 1.8 Å", "top, eV": 3.37}, {"from": "B", "to": "A", "in which": "the guest moves 2.24 Å and an atom of Si moves 1.8 Å", "top, eV": 3.37}]}, "notes_on_the_results": {"doubts": ["So high a barrier has many rival paths, and may be too high."]}, "run_times": ["a perfect crystal, relaxed in r²SCAN in VASP, 4 runs (1 to 3 atoms): 63 to 167 s each on 32 vCPUs (AMD EPYC, Intel Xeon).", "a perfect crystal, relaxed in PBEsol in VASP, 3 runs (1 to 3 atoms): 35 to 43 s each on 32 vCPUs (AMD EPYC, Intel Xeon).", "a perfect crystal, relaxed in RPBE in VASP, 3 runs (1 to 3 atoms): 33 to 74 s each on 32 vCPUs (AMD EPYC, Intel Xeon).", "a perfect crystal, relaxed in r²SCAN+rVV10 in VASP, 3 runs (1 to 3 atoms): 77 to 194 s each on 32 vCPUs (AMD EPYC, Intel Xeon).", "a reference gas, relaxed in r²SCAN in VASP, with its vibrations (1 atoms): 48 s on 16 vCPUs (AMD EPYC).", "a reference gas, relaxed in PBEsol in VASP, with its vibrations (1 atoms): 33 s on 16 vCPUs (AMD EPYC).", "a reference gas, relaxed in RPBE in VASP, with its vibrations (1 atoms): 43 s on 16 vCPUs (AMD EPYC).", "a reference gas, relaxed in r²SCAN+rVV10 in VASP, with its vibrations (1 atoms): 65 s on 16 vCPUs (AMD EPYC).", "single points in r²SCAN and r²SCAN+rVV10 in VASP, with Bader charges by critic2, and r²SCAN's levels on the fine mesh, 3 runs (192 to 193 atoms): 6,162 to 10,777 s each on 32 vCPUs (AMD EPYC).", "a PBEsol single point in VASP, on the coarse mesh, 3 runs (192 to 193 atoms): 1,613 to 2,599 s each on 16 vCPUs (AMD EPYC).", "a RPBE single point in VASP, on the coarse mesh, 3 runs (192 to 193 atoms): 2,397 to 3,517 s each on 16 vCPUs (AMD EPYC).", "a search with a learned potential, with no result as it ran out of memory: 72 s on 8 vCPUs (AMD EPYC).", "a search for forms and paths with the learned potential PET-MAD-S 1.6, which only proposes structures (193 atoms): 5,315 s on 32 vCPUs (AMD EPYC).", "a search for forms and paths with the learned potential PET-OMAD-S 1.0, which only proposes structures (193 atoms): 743 s on 8 vCPUs (Intel Xeon).", "the choice of the next runs, with any further paths from the learned potential PET-MAD-S 1.6, 4 runs: 4 to 6 s each on 4 vCPUs (AMD EPYC, Intel Xeon).", "a r²SCAN single point in VASP, to screen a proposed structure, 19 runs (193 atoms): 1,703 to 3,733 s each on 16 vCPUs (AMD EPYC, Intel Xeon).", "a r²SCAN relaxation in VASP, with the guest's force constants (193 atoms): 6,357 s on 32 vCPUs (AMD EPYC).", "a r²SCAN search for a saddle in VASP, with the guest's force constants and a descent to its ends (193 atoms): 21,536 s on 32 vCPUs (AMD EPYC).", "PBEsol single points in VASP, with and without spin, 2 runs (193 atoms): 4,397 to 4,702 s each on 16 vCPUs (AMD EPYC)."]}